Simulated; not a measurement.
{"formula": "Mg3Pt2Ge3", "space_group": "Cmcm", "property": "Bader charges", "method": {"name": "r²SCAN, with Bader's analysis of the density", "program": "our DFT code", "known_error": "In our tests on over 100 crystals, our DFT code's and VASP's mean charges of an element differed by 0.01 e in the median, and by about 0.3 e at most, in perchlorates, where our DFT code's match a calculation with all the electrons."}, "notes": ["Sites are numbered by element in the order of the structure's list, and are given only where an element's atoms differ by 0.05 e or more.", "A Bader charge is not an oxidation state: in a salt it's usually smaller, and in an alloy it also counts how the atoms share the space.", "Our own script averages the atoms' charges, and gives any maximum of the density on a bond between two like atoms of a non-metal or metalloid to those atoms.", "Electrons between the atoms, as in an electride, count as an atom's unless the density has a maximum there.", "The values leave out spin–orbit coupling."], "values": {"mean_charges_e": {"Mg": 1.62, "Pt": -1.8, "Ge": -0.42}, "charges_of_unlike_sites_e": {"Ge1": -1.26, "Ge2": 0.0}, "mean_basin_volumes_Å3": {"Mg": 6.3, "Pt": 28.7, "Ge": 22.0}}, "structure": {"cell": {"a": 4.161, "b": 9.639, "c": 14.197}, "sites": [["Mg", "4c", 0, 0.146, 0.25], ["Mg", "8f", 0, 0.4225, 0.1218], ["Pt", "8f", 0, 0.2913, 0.6076], ["Ge", "4c", 0, 0.8607, 0.25], ["Ge", "8f", 0, 0.1218, 0.0335]], "relaxed_in": "r²SCAN", "starting_structure": "a guess, made by putting other elements into a known structure and scaling its cell"}, "ground_state": {"method": "r²SCAN", "program": "our DFT code", "energy_above_hull_meV_per_atom": 14, "magnetic_order": "none"}, "run_times": {"this_property": ["Our DFT code, r²SCAN single point with Bader charges (16 atoms, 300 k-points): 17 s on 16 vCPUs (AMD EPYC)."]}}